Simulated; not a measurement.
{"property": "how strain changes a point defect's energies", "host": "zircon-type ZrSiO4", "formula": "ZrSiO4", "defect": "La on a site of Zr paired with a vacancy of O", "symbol": "La_Zr–v_O", "method": "Plane-wave PAW DFT, in a supercell of 180 sites with one k-point away from Γ, Gaussian smearing of 0.01 eV and no symmetry, at 0 K and without vibrations, dispersion or spin–orbit coupling. Each charge starts from its own lowest site, structure and spin, which a search of many sites, rebonded shapes and random moves had found in r²SCAN and HSE06, without strain and with an older build. HSE06 relaxed the atoms to 0.005 eV/Å without strain, and to 0.01 at each strain of the series. DD-r²SCAN and r²SCAN each moved the atoms again, without strain. Each method has its own lattice and elastic constants, and its cutoff's middle is 510 eV in HSE06, 570 eV in DD-r²SCAN and 570 eV in r²SCAN. DD-r²SCAN is a dielectric-dependent global hybrid on r²SCAN, whose 25.7% of exact exchange is the inverse of r²SCAN's optical permittivity. Each relaxed cell was searched for lower electronic states, with an open shell's net spin held. A strained one starts from the unstrained structure and magnetic order, so another form may come lower under strain. Dipoles come from the stress less the perfect supercell's, averaged over the defect's own symmetry. Charged formation energies have Kumagai and Oba's correction, with r²SCAN's static permittivity and its slope in the strain. Their dipoles take the band edge's own slope, in place of the program's estimated offset.", "known_error": "Against measurements, and as a share of their mean size, HSE06 missed the volumes of 12 dopants in Si, Ge, GaAs and diamond by 20% on average, the pressure shifts of 16 levels in Si, Ge, GaAs and InP by 19%, and the traceless dipoles of 6 defects in Si and diamond by 26%, with every clear sign right. Most of those levels' shifts are largely the band's own. No other host was checked, and so no oxide or nitride.", "definitions": "Strain and stress are positive in tension. The conventional cell's a lies along x and its b in the plane of x and y, and tensors are listed as xx, yy, zz, yz, xz and xy. The elastic dipole is minus the formation energy's slope in the strain, with the atoms' chemical potentials fixed. The relaxation volume is that energy's slope in the pressure, where 1 Å³ is 6.24 meV/GPa. It's the crystal's change of volume at a fixed number of sites. An atom's listed neighbours are only its nearest, and may leave out bonds that are over about a tenth longer. So these volumes and the series leave out the new site that a vacancy's atom may take elsewhere, which its formation volume and enthalpy would include. A charged defect's values depend on where its electrons go, and have the Fermi level tied to the valence band's top unless they name the conduction band. Where a strain splits either edge, dipoles and slopes take its mean, while the series takes the highest valence state and the lowest conduction one. Under biaxial strain the crystal is a film on the named plane with a free face, and under uniaxial stress a bar along the named direction with free sides, both by linear elasticity. Slopes are for the printed orientation under each equivalent plane or direction. The series takes at each sign the one that lowers the energy most, as if the defect could turn. Each charge is oriented and turned by itself, so the difference of two charges' printed slopes needn't be a level's. The values hold only for the printed form and its copies under the host's symmetry. Any form on an unlike site or along an unlike bond wasn't strained, though it can lie close in energy and have slopes of the other sign.", "notes": ["By the search it can also take the charge +2, at which it wasn't strained.", "All the methods share a supercell and k-point that needn't have the host's symmetry. Where an unpaired electron has nearly equal orbitals to choose from, that can pick one or turn the dipole."], "host_crystal": {"space_group": "I4_1/amd", "a_b_c_Å": {"HSE06": [6.616, 6.616, 5.966], "DD-r²SCAN": [6.585, 6.585, 5.952], "r²SCAN": [6.623, 6.623, 5.988]}, "volume_per_atom_Å3": {"HSE06": 10.88, "DD-r²SCAN": 10.75, "r²SCAN": 10.94}, "bulk_modulus_GPa": {"HSE06": 223, "DD-r²SCAN": 238, "r²SCAN": 223}, "elastic_constants_in_HSE06_GPa": {"C11": 415, "C12": 65, "C13": 156, "C33": 491, "C44": 111, "C66": 50}, "band_gap_eV": {"HSE06": 6.49, "DD-r²SCAN": 7.79, "r²SCAN": 5.24}, "gap_under_pressure_meV_per_GPa": {"HSE06": 27.5, "DD-r²SCAN": 26.8, "r²SCAN": 27.6}, "dipole_to_add_per_unit_charge_for_the_conduction_band_in_HSE06_eV": [6.3, 6.3, 5.6, 0.0, 0.0, 0.0]}, "states": [{"charge": 1, "net_spin_μB": 0, "structure_in_HSE06": {"point_group_within_0.1_Å": "m", "in_words": "One La has 7 O at 2.30 to 2.45 Å and 2 Si at 3.02 to 3.06 Å, and lies on a site of Zr, which in the perfect crystal has 8 neighbours at a mean 2.20 Å. A site of O, which in the perfect crystal has 3 neighbours at a mean 2.01 Å, is empty, with 1 La at 2.08 Å, 1 Zr at 2.45 Å and 1 Si at 2.49 Å from its middle. The host's other largest moves are Si by 0.87 Å and O by 0.77 Å.", "nearest_atoms_Å": ["La 0.00 -1.02 -0.19", "O 0.00 -3.30 0.15", "O 2.27 -1.05 -0.60", "O -2.27 -1.01 -0.59", "O 1.28 -1.05 1.86", "O -1.28 -1.05 1.86", "O -0.01 0.27 -2.25", "Zr 0.00 2.36 -1.87", "O -0.03 -2.31 -2.27", "Si 0.00 2.94 1.76", "Si 0.00 -1.11 2.83", "Si -0.01 -1.02 -3.25", "O -0.01 4.05 3.10"]}, "Bader_charges_and_volumes_in_HSE06": "La +2.25 e and 18.0 Å³; the perfect host's O -1.53 e and 13.3 Å³; the perfect host's Si +3.30 e and 2.8 Å³; the perfect host's Zr +2.81 e and 9.5 Å³", "elastic_dipole_eV": {"HSE06": [15.8, 19.4, 27.0, -5.1, 0.0, 0.0], "DD-r²SCAN": [17.0, 19.4, 27.3, -5.7, 0.0, 0.0], "r²SCAN": [15.8, 17.9, 25.7, -5.4, 0.0, 0.0]}, "relaxation_volume_Å3": {"HSE06": 14.0, "DD-r²SCAN": 13.5, "r²SCAN": 13.4}, "relaxation_volume_with_the_Fermi_level_at_the_conduction_band_Å3": {"HSE06": 18.4, "DD-r²SCAN": 17.8, "r²SCAN": 17.8}, "slopes_of_the_formation_energy": {"meV_per_%_of_biaxial_strain": {"(0 0 1)": {"HSE06": -181, "DD-r²SCAN": -191, "r²SCAN": -172}}, "meV_per_%_of_strain_under_uniaxial_stress": {"[1 0 0]": {"HSE06": -68, "DD-r²SCAN": -78, "r²SCAN": -71}, "[0 1 0]": {"HSE06": -105, "DD-r²SCAN": -104, "r²SCAN": -93}}}}, {"charge": -1, "net_spin_μB": 0, "structure_in_HSE06": {"point_group_within_0.1_Å": "m", "in_words": "One La has 7 O at 2.32 to 2.48 Å, 2 Si at 3.03 to 3.06 Å and 1 Si at 3.35 Å, and lies on a site of Zr, which in the perfect crystal has 8 neighbours at a mean 2.20 Å. A site of O, which in the perfect crystal has 3 neighbours at a mean 2.01 Å, is empty, with 1 Si at 1.45 Å, 1 La at 2.02 Å and 1 Zr at 2.33 Å from its middle.", "nearest_atoms_Å": ["La 0.00 -0.99 -0.20", "Si 0.00 2.08 1.15", "O 2.28 -1.10 -0.60", "O -2.28 -1.10 -0.60", "Zr 0.00 2.29 -1.75", "O -0.01 -3.32 0.15", "O 0.00 0.23 -2.27", "O 1.29 -1.08 1.86", "O -1.29 -1.09 1.86", "O 0.00 -2.34 -2.28", "Si 0.00 -1.10 2.83", "Si 0.00 -1.06 -3.25"]}, "Bader_charges_and_volumes_in_HSE06": "La +2.20 e and 16.6 Å³", "elastic_dipole_eV": {"HSE06": [19.0, 13.9, 18.9, -2.9, 0.0, 0.0], "DD-r²SCAN": [20.3, 14.6, 20.0, -3.1, 0.0, 0.0], "r²SCAN": [18.9, 13.6, 19.0, -3.0, 0.0, 0.0]}, "relaxation_volume_Å3": {"HSE06": 12.2, "DD-r²SCAN": 12.1, "r²SCAN": 12.1}, "relaxation_volume_with_the_Fermi_level_at_the_conduction_band_Å3": {"HSE06": 7.8, "DD-r²SCAN": 7.8, "r²SCAN": 7.7}, "slopes_of_the_formation_energy": {"meV_per_%_of_biaxial_strain": {"(0 0 1)": {"HSE06": -209, "DD-r²SCAN": -222, "r²SCAN": -203}}, "meV_per_%_of_strain_under_uniaxial_stress": {"[1 0 0]": {"HSE06": -126, "DD-r²SCAN": -135, "r²SCAN": -125}, "[0 1 0]": {"HSE06": -74, "DD-r²SCAN": -76, "r²SCAN": -69}}}}, {"charge": -2, "net_spin_μB": 1, "structure_in_HSE06": {"point_group_within_0.04_Å": "m", "in_words": "One La has 7 O at 2.33 to 2.60 Å and 3 Si at 3.03 to 3.14 Å, and lies 0.30 Å from a site of Zr, which in the perfect crystal has 8 neighbours at a mean 2.20 Å. A site of O, which in the perfect crystal has 3 neighbours at a mean 2.01 Å, is empty, with 1 Si at 1.43 Å, 1 La at 1.84 Å and 1 Zr at 2.38 Å from its middle. The largest moments, in μB, are 0.51 on Zr, 0.14 on La and 0.10 on Si.", "nearest_atoms_Å": ["La 0.00 -0.90 -0.20", "Si 0.01 1.92 1.20", "O 2.27 -1.22 -0.60", "O -2.27 -1.21 -0.60", "Zr 0.00 2.19 -1.80", "O 0.01 0.12 -2.35", "O 1.30 -1.22 1.87", "O -1.30 -1.22 1.87", "O -0.01 -3.36 0.16", "O 0.01 -2.45 -2.28", "Si 0.00 -1.19 2.82", "Si 0.01 -1.19 -3.28"]}, "Bader_charges_and_volumes_in_HSE06": "La +2.12 e and 17.0 Å³", "elastic_dipole_eV": {"HSE06": [22.7, 15.1, 29.2, -0.6, 0.0, 0.0], "DD-r²SCAN": [23.8, 15.6, 31.1, -0.5, 0.0, 0.0], "r²SCAN": [22.3, 14.7, 28.5, -1.0, 0.0, 0.0]}, "relaxation_volume_Å3": {"HSE06": 15.0, "DD-r²SCAN": 14.9, "r²SCAN": 14.8}, "relaxation_volume_with_the_Fermi_level_at_the_conduction_band_Å3": {"HSE06": 6.2, "DD-r²SCAN": 6.3, "r²SCAN": 6.0}, "slopes_of_the_formation_energy": {"meV_per_%_of_biaxial_strain": {"(0 0 1)": {"HSE06": -192, "DD-r²SCAN": -198, "r²SCAN": -187}}, "meV_per_%_of_strain_under_uniaxial_stress": {"[1 0 0]": {"HSE06": -132, "DD-r²SCAN": -137, "r²SCAN": -129}, "[0 1 0]": {"HSE06": -52, "DD-r²SCAN": -51, "r²SCAN": -50}}}}], "levels": [{"transition": "(+1/-1)", "above_the_valence_band_eV": {"HSE06": 3.69, "DD-r²SCAN": 4.37, "r²SCAN": 2.82}, "growth_of_its_distance_from_the_valence_band_meV_per_GPa": {"HSE06": -6, "DD-r²SCAN": -5, "r²SCAN": -4}, "growth_of_its_distance_from_the_conduction_band_meV_per_GPa": {"HSE06": 33, "DD-r²SCAN": 31, "r²SCAN": 32}}, {"transition": "(-1/-2)", "notes": ["In r²SCAN it lies outside the gap."], "above_the_valence_band_eV": {"HSE06": 6.28, "DD-r²SCAN": 7.01, "r²SCAN": 5.35}, "growth_of_its_distance_from_the_valence_band_meV_per_GPa": {"HSE06": 18, "DD-r²SCAN": 18, "r²SCAN": 17}, "growth_of_its_distance_from_the_conduction_band_meV_per_GPa": {"HSE06": 10, "DD-r²SCAN": 9, "r²SCAN": 11}}], "agreement_of_the_methods": "Each of the defect's volumes and slopes has 3 methods. Of the 19 that aren't close to zero, they agree on every sign, and their range is a median 6% of the largest size. They agree on the order of the charges' volumes.", "series_in_HSE06": {"hydrostatic_pressure": {"volume_change_%": [-1.5, 0.0, 1.5], "pressure_GPa": [3.49, 0.0, -3.21], "band_gap_eV": [6.585, 6.493, 6.4], "charge_+1": {"change_in_formation_energy_meV": [284, 0, -297], "the_same_at_the_conduction_band_meV": [376, 0, -390], "mean_distance_from_La_to_its_7_nearest_O_Å": [2.369, 2.378, 2.388], "mean_distance_from_an_empty_site_of_O_to_its_neighbours_Å": [2.309, 2.339, 2.367]}, "charge_-1": {"change_in_formation_energy_meV": [252, 0, -256], "mean_distance_from_La_to_its_7_nearest_O_Å": [2.383, 2.394, 2.404], "mean_distance_from_an_empty_site_of_O_to_its_neighbours_Å": [1.917, 1.935, 1.953]}, "charge_-2": {"change_in_formation_energy_meV": [310, 0, -321], "mean_distance_from_La_to_its_7_nearest_O_Å": [2.429, 2.438, 2.448], "mean_distance_from_an_empty_site_of_O_to_its_neighbours_Å": [1.862, 1.881, 1.901]}, "(+1/-1)_above_the_valence_band_eV": [3.678, 3.694, 3.714], "(-1/-2)_above_the_valence_band_eV": [6.333, 6.276, 6.211]}, "biaxial_strain_on_(0 0 1)": {"strain_%": [-2.0, -1.0, 0.0, 1.0, 2.0], "stress_GPa": [-8.5, -4.03, 0.0, 3.61, 6.8], "volume_change_per_unit_strain": 1.37, "band_gap_eV": [6.677, 6.583, 6.493, 6.401, 6.307], "rise_of_the_valence_top_beyond_its_mean_slope_meV": [0, 2, 0, 2, 7], "charge_+1": {"change_in_formation_energy_meV": [328, 177, 0, -182, -362], "the_same_at_the_conduction_band_meV": [512, 267, 0, -274, -548], "mean_distance_from_La_to_its_7_nearest_O_Å": [2.374, 2.374, 2.378, 2.383, 2.388], "mean_distance_from_an_empty_site_of_O_to_its_neighbours_Å": [2.281, 2.312, 2.339, 2.361, 2.382]}, "charge_-1": {"change_in_formation_energy_meV": [414, 206, 0, -210, -416], "mean_distance_from_La_to_its_7_nearest_O_Å": [2.383, 2.388, 2.394, 2.399, 2.405], "mean_distance_from_an_empty_site_of_O_to_its_neighbours_Å": [1.908, 1.922, 1.935, 1.948, 1.962]}, "charge_-2": {"change_in_formation_energy_meV": [374, 186, 0, -199, -402], "mean_distance_from_La_to_its_7_nearest_O_Å": [2.433, 2.435, 2.438, 2.441, 2.444], "mean_distance_from_an_empty_site_of_O_to_its_neighbours_Å": [1.857, 1.869, 1.881, 1.894, 1.909]}, "(+1/-1)_above_the_valence_band_eV": [3.736, 3.708, 3.694, 3.68, 3.667], "(-1/-2)_above_the_valence_band_eV": [6.235, 6.256, 6.276, 6.286, 6.289]}, "uniaxial_stress_along_[1 0 0]_unless_another_is_named": {"strain_%": [-1.0, 0.0, 1.0], "stress_GPa": [-3.79, 0.0, 3.49], "volume_change_per_unit_strain": 0.65, "band_gap_eV": [6.536, 6.493, 6.449], "charge_+1": {"direction": ["[1 0 0]", null, "[0 1 0]"], "change_in_formation_energy_meV": [71, 0, -113], "the_same_at_the_conduction_band_meV": [114, 0, -157], "mean_distance_from_La_to_its_7_nearest_O_Å": [2.374, 2.378, 2.378], "mean_distance_from_an_empty_site_of_O_to_its_neighbours_Å": [2.344, 2.339, 2.367]}, "charge_-1": {"direction": ["[0 1 0]", null, "[1 0 0]"], "change_in_formation_energy_meV": [72, 0, -124], "mean_distance_from_La_to_its_7_nearest_O_Å": [2.392, 2.394, 2.398], "mean_distance_from_an_empty_site_of_O_to_its_neighbours_Å": [1.921, 1.935, 1.934]}, "charge_-2": {"direction": ["[0 1 0]", null, "[1 0 0]"], "change_in_formation_energy_meV": [48, 0, -134], "mean_distance_from_La_to_its_7_nearest_O_Å": [2.437, 2.438, 2.441], "mean_distance_from_an_empty_site_of_O_to_its_neighbours_Å": [1.87, 1.881, 1.882]}, "(+1/-1)_above_the_valence_band_eV": [3.694, 3.694, 3.688], "(-1/-2)_above_the_valence_band_eV": [6.251, 6.276, 6.265]}}, "run_times": ["HSE06 relaxation and search for lower states of the perfect supercell, in the DFT code (180 atoms): 40 s on one H100.", "HSE06 relaxation and search for lower states, in the DFT code, 3 runs (179 atoms): 38 to 54 s each on one H100.", "HSE06 relaxations and searches for lower states under strain of the perfect supercell, in the DFT code, 4 runs (180 atoms): 57 to 122 s each on one H200.", "HSE06 relaxations and searches for lower states under strain, in the DFT code, 3 runs (179 atoms): 238 to 257 s each on one H100.", "DD-r²SCAN relaxation and search for lower states of the perfect supercell, in the DFT code (180 atoms): 60 s on one H100.", "DD-r²SCAN relaxation and search for lower states, in the DFT code, 3 runs (179 atoms): 51 to 60 s each on one H100.", "r²SCAN relaxation and search for lower states of the perfect supercell, in the DFT code (180 atoms): 416 s on 8 vCPUs (AMD EPYC).", "r²SCAN relaxation and search for lower states, in the DFT code, 3 runs (179 atoms): 345 to 677 s each on 8 vCPUs (AMD EPYC 9755)."]}